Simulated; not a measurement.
{"formula": "BaLaAs2Se6", "space_group": "P2_1/c", "property": "orbital make-up of the electronic states", "method": {"name": "r²SCAN+rVV10, with Löwdin's projections of the states", "program": "our DFT code", "known_error": "In our tests on 61 crystals, our DFT code and VASP agreed within 0.05 eV on a centre and 1 point on a share nine times in ten, but another choice of orbitals often changes a share by 10 to 60% of itself, and typically moves a centre by 0.1 eV, or by 0.3 for an early metal's d and 0.7 for a metal's p."}, "notes": ["Our DFT code projects the states on free atoms' orbitals, made orthogonal by Löwdin's method, and our own script averages over energy, so counts and shares are approximate.", "A shell's centre is the mean energy of the middle 80% of its filled states, over all its element's atoms, and its marks are the means around their 10% and 90% points. Its count includes its share of the bonds, so a formally empty shell has one too.", "Energies are from the valence-band top, and states are counted down to −12 eV, or −17 for Ba 5p, La 5d, As 4s, As 4p and Se 4p. A shell may have gaps between its marks, so its centre is a mean and needn't be a level. Weight in a distant band can pull a mark far out, and the centre too.", "The shares of the highest filled and the lowest empty state are means over any states that are degenerate with them. Those within 0.3 eV can differ, since a flatter band nearby can outweigh that state.", "The rest of the states lies in shells that aren't named, such as most elements' outer s, or in no orbital, as between the atoms. Most metals' empty p shells aren't projected on, so their neighbours' counts and shares take in part of that weight.", "The empty d shell of Ba is projected on for the shares, and not for the counts.", "The d shells of Ba and La are wide enough to take in part of the neighbours' states, so their weight in the filled states can be too high.", "The f shell of La is empty in the free atom, so its count is mixed in from other states, and its weight in the filled states depends much on the projection.", "These states are calculated without spin–orbit coupling, which would split Ba 5p and Se 4p.", "The remaining notes are on the crystal's structure and ground state.", "The gap in r²SCAN+rVV10 is typically 20 to 30% too narrow, by our tests."], "values": {"filled_shells": {"Ba 5p": {"electrons_per_atom": 6.0, "centre_eV": -12.94, "lower_mark_eV": -13.6, "upper_mark_eV": -12.2}, "La 5d": {"electrons_per_atom": 1.8, "centre_eV": null, "lower_mark_eV": null, "upper_mark_eV": -1.3}, "La 4f": {"electrons_per_atom": 0.2, "centre_eV": -1.66, "lower_mark_eV": -3.6, "upper_mark_eV": -0.6}, "As 4s": {"electrons_per_atom": 1.8, "centre_eV": -10.52, "lower_mark_eV": -14.6, "upper_mark_eV": -3.1}, "As 4p": {"electrons_per_atom": 2.8, "centre_eV": null, "lower_mark_eV": null, "upper_mark_eV": -1.6}, "Se 4p": {"electrons_per_atom": 4.6, "centre_eV": -2.56, "lower_mark_eV": -5.4, "upper_mark_eV": -0.9}}, "shares_within_0.3_eV_of_the_valence_band_top_percent": {"Se 4p": 72, "As 4p": 11, "As 4s": 7, "La 5d": 3, "La 4f": 2, "Ba 5d": 1, "the rest": 3}, "shares_within_0.3_eV_of_the_conduction_band_bottom_percent": {"As 4p": 40, "Se 4p": 32, "Ba 5d": 8, "La 5d": 5, "La 4f": 2, "As 4s": 1, "the rest": 12}, "shares_of_the_highest_filled_state_percent": {"Se 4p": 71, "As 4p": 12, "As 4s": 9, "La 5d": 3, "La 4f": 2, "Ba 5d": 1, "the rest": 2}, "shares_of_the_lowest_empty_state_percent": {"As 4p": 45, "Se 4p": 27, "Ba 5d": 9, "La 5d": 4, "La 4f": 1, "As 4s": 1, "the rest": 13}}, "structure": {"cell": {"a": 4.482, "b": 14.9, "c": 16.381, "beta": 93.38}, "sites": [["Ba", "4e", 0.2481, 0.202, 0.1786], ["La", "4e", 0.2853, 0.1316, 0.9079], ["As", "4e", 0.3227, 0.5373, 0.8032], ["As", "4e", 0.3636, 0.6348, 0.0171], ["Se", "4e", 0.1749, 0.0123, 0.0599], ["Se", "4e", 0.2382, 0.163, 0.383], ["Se", "4e", 0.2386, 0.6765, 0.722], ["Se", "4e", 0.2531, 0.7117, 0.4722], ["Se", "4e", 0.2996, 0.0874, 0.5917], ["Se", "4e", 0.3273, 0.5258, 0.2873]], "relaxed_in": "r²SCAN+rVV10", "starting_structure": "a guess, made by putting other elements into another crystal's structure, and relaxing or resizing it with learned potentials"}, "ground_state": {"method": "r²SCAN+rVV10", "program": "our DFT code", "energy_above_hull_meV_per_atom": 0, "magnetic_order": "none"}, "notes_on_the_results": {"notes": ["Part of La 5d lies far down, among the s bands, which pull its lower mark down to −12.4 eV, and can pull its centre too, which comes out at −3.58 eV, so neither is given as a value.", "Part of As 4p lies far down, among the s bands, which pull its lower mark down to −10.8 eV, and can pull its centre too, which comes out at −4.28 eV, so neither is given as a value.", "The highest energy at which Ba 5p holds most of the states is −12.86 eV, with no empty range between that and the next filled states."]}, "run_times": {"this_property": ["Our DFT code, r²SCAN+rVV10 single point with density of states, 2 runs (40 atoms, 54 k-points, 208-point k-mesh for the density of states): 10 to 11 min each on 16 vCPUs (AMD EPYC).", "Of these, the runs added for the analysis of the shells (methods run: r²SCAN+rVV10) used 2.7 vCPU-hours.", "Of these, the runs added for the analysis of the band edges (methods run: r²SCAN+rVV10) used 2.9 vCPU-hours.", "A calculation may also rest on runs that weren't added for it."]}}